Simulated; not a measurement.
{"series": "Adsorption of the compounds MI3 on hydroxylated α-Al₂O₃(0001), with 15.3 bridging OH per nm²", "what_changes": "the central atom M", "about": "These values are gathered from the members' own records, and the series may have further members that aren't given here. A pair of members is compared in the methods that have both. The methods disagree on it if two put it in opposite orders, each by more than any stated margin, and it's otherwise too close to tell if one is within that margin. Signs are counted likewise. A percentage is null where the mean size is within the margin. Agreement between methods doesn't show that they're right.", "quantities": [{"quantity": "adsorption energy, in eV", "methods_and_checks": ["Plane-wave PAW DFT, with one adsorbate in a periodic slab's cell. A learned potential proposed the poses, r²SCAN+rVV10 relaxed the best, and the other functionals took its lowest structure, which they relaxed again on metals and left as it was elsewhere, so another form may be lower in them. Each value is for the lowest structure found in which the adsorbate stays whole, counted from the clean slab and the free adsorbate, and is negative for binding. A member that reacted in every start, or in effect in its lowest structure, is missing. Reactions weren't searched for and no barrier was calculated, so a member with no remark on a lower product may be only metastable too. Members can also differ in their cell, as each one's coverage shows, and unlike surfaces in their slab's thickness and in how fully they're ended."], "members": [{"member": "BI3", "note": "0.7 per nm²; B bonded to the surface's O at 1.33 Å, hydrogen-bonded, with 1 Al–O and 1 O–H bonds of the slab opened; its class is unchecked against measurements", "r²SCAN+rVV10": -1.73, "rev-vdW-DF2": -1.65, "RPBE-D3": -1.57, "HSE06-D3": -2.05, "ωB97M-V": -1.7}, {"member": "AlI3", "note": "0.7 per nm²; Al bonded to the surface's O at 1.97 Å, hydrogen-bonded; counted from the monomer, though its vapour can be largely dimers; its class is unchecked against measurements", "r²SCAN+rVV10": -3.02, "rev-vdW-DF2": -2.75, "RPBE-D3": -2.63, "HSE06-D3": -3.44, "ωB97M-V": -3.14}, {"member": "GaI3", "note": "0.7 per nm²; Ga bonded to the surface's O at 2.11 Å, hydrogen-bonded; counted from the monomer, though its vapour can be largely dimers; its class is unchecked against measurements", "r²SCAN+rVV10": -1.91, "rev-vdW-DF2": -1.6, "RPBE-D3": -1.52, "HSE06-D3": -2.27, "ωB97M-V": -1.95}, {"member": "InI3", "note": "0.7 per nm²; In bonded to the surface's O at 2.30 Å, hydrogen-bonded; counted from the monomer, though its vapour can be largely dimers; its class is unchecked against measurements", "r²SCAN+rVV10": -2.47, "rev-vdW-DF2": -2.06, "RPBE-D3": -2.0, "HSE06-D3": -2.78, "ωB97M-V": -2.51}, {"member": "SbI3", "note": "0.7 per nm²; Sb partly bonded to the surface's Al at 3.18 Å, hydrogen-bonded; its class is unchecked against measurements", "r²SCAN+rVV10": -1.24, "rev-vdW-DF2": -1.28, "RPBE-D3": -1.33, "HSE06-D3": -1.63, "ωB97M-V": -1.12}], "agreement": {"margin": 0.05, "all methods": {"on_each_member's_sign": {"agree": 5, "disagree": 0}, "on_each_pair's_order": {"agree": 9, "disagree": 0, "too_close_to_tell": 1}}, "rev-vdW-DF2 against r²SCAN+rVV10": {"on_each_member's_sign": {"agree": 5, "disagree": 0}, "on_each_pair's_order": {"agree": 9, "disagree": 0, "too_close_to_tell": 1}, "mean_difference": 0.206, "mean_absolute_difference_as_percent_of_the_mean_size": 10.7, "mean_absolute_difference_in_changes_between_members_as_percent_of_their_mean_size": 26.3}, "RPBE-D3 against r²SCAN+rVV10": {"on_each_member's_sign": {"agree": 5, "disagree": 0}, "on_each_pair's_order": {"agree": 9, "disagree": 0, "too_close_to_tell": 1}, "mean_difference": 0.264, "mean_absolute_difference_as_percent_of_the_mean_size": 14.5, "mean_absolute_difference_in_changes_between_members_as_percent_of_their_mean_size": 31.4}, "HSE06-D3 against r²SCAN+rVV10": {"on_each_member's_sign": {"agree": 5, "disagree": 0}, "on_each_pair's_order": {"agree": 10, "disagree": 0}, "mean_difference": -0.36, "mean_absolute_difference_as_percent_of_the_mean_size": 17.4, "mean_absolute_difference_in_changes_between_members_as_percent_of_their_mean_size": 6.7}, "ωB97M-V against r²SCAN+rVV10": {"on_each_member's_sign": {"agree": 5, "disagree": 0}, "on_each_pair's_order": {"agree": 10, "disagree": 0}, "mean_difference": -0.01, "mean_absolute_difference_as_percent_of_the_mean_size": 3.4, "mean_absolute_difference_in_changes_between_members_as_percent_of_their_mean_size": 12.8}}}]}